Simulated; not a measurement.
{"formula": "Fr2B12H12", "space_group": "Fm-3", "property": "relaxed structure and formation energy", "method": {"name": "r²SCAN", "program": "dft", "known_error": "On compounds other than oxides and halides in our tests, it missed measured formation enthalpies by 0.06 eV per atom and volumes by 1.6% on average."}, "notes": ["A learned potential took the relaxation's first steps, and DFT finished it. No distortion of lower symmetry was looked for, except any that an order of spins or orbitals brings, so the crystal may be unstable against one.", "The values with spin–orbit coupling rest on a further run, with no atom moved. All the others leave it out.", "The hull is built from a list of measured and predicted phases of these elements, in the same method. Most of those were relaxed by a learned potential and then loosely by DFT, which in a few left the potential's cell as it was.", "The formation energy leaves out zero-point energy, which matters with so much hydrogen.", "Our list of phases has no other structure of this formula, so none was compared.", "Nearly all the compounds of Fr from which the hull is built are copies of like elements' compounds, so a missing competing phase is likelier than usual.", "Francium has no stable isotope, so this crystal is radioactive.", "The gap in r²SCAN is typically 20 to 30% too narrow, by our tests."], "values": {"formation_energy_eV_per_atom": -0.415, "energy_above_hull_meV_per_atom": 0, "band_gap_eV": 5.7, "gap_is_direct": true, "least_direct_gap_eV": 5.7, "density_g_per_cm3": 2.59, "volume_Å3_per_atom": 14.48, "magnetic_order": "none", "formation_energy_with_spin_orbit_eV_per_atom": -0.415, "band_gap_with_spin_orbit_eV": 5.67, "least_direct_gap_with_spin_orbit_eV": 5.67, "dimensions_of_bonding": 3, "is_polar": false, "nearest_neighbours_Å": {"B–H": 1.2, "Fr–H": 3.2}, "neighbours": {"Fr": "12 H at 3.20 Å [distorted FrH₁₂ icosahedron]", "B": "1 H at 1.20 Å and 5 B (1 at 1.77 and 4 at 1.78 Å)", "H": "1 B at 1.20 Å and 2 Fr at 3.20 Å"}, "lowest_mixture_of_other_formulas": [{"formula": "Fr2B6H6", "space_group": "Fm-3m", "share_of_atoms": 0.538, "formation_energy_eV_per_atom": -0.346, "structure_is_by_analogy": true}, {"formula": "B14H16", "space_group": "C2/c", "share_of_atoms": 0.433, "formation_energy_eV_per_atom": -0.108, "structure_is_by_analogy": true}, {"formula": "B", "share_of_atoms": 0.029}], "energy_above_that_mixture_meV_per_atom": -182}, "structure": {"cell": {"a": 11.463}, "sites": [["Fr", "8c", 0.25, 0.25, 0.25], ["B", "48h", 0, 0.0774, 0.1254], ["H", "48h", 0, 0.1317, 0.2147]], "relaxed_in": "r²SCAN", "before_relaxation": {"source": "a guess, made by putting other elements into another crystal's structure, with its cell estimated from like compounds, by learned potentials and a fit to DFT's volumes", "space_group": "Fm-3", "cell": {"a": 11.253}, "sites": [["Fr", "8c", 0.25, 0.25, 0.25], ["B", "48h", 0, 0.0792, 0.1284], ["H", "48h", 0, 0.1344, 0.2201]]}}, "notes_on_the_results": {"notes": ["The formation energy is relative to bcc Fr (a calculated form, as the solid has never been made), α-rhombohedral B and H₂ molecules.", "The relaxed crystal is itself among the listed phases, one built by analogy with a form of CsB₆H₆.", "No moments survive from a start with parallel spins.", "The band gap is direct, at Γ."]}, "run_times": {"relaxation_and_ground_state": ["The learned potential PET-MAD, first guess at the structure, which DFT may not use (26 atoms): 11 s on 4 vCPUs (AMD EPYC).", "r²SCAN single point, 3 runs (26 atoms): from 3 s (16 k-points) to 13 s (3×3×3 k-mesh, spin-polarised) on 4 vCPUs (AMD EPYC), summing to 25 s.", "r²SCAN relaxation (26 atoms, 3×3×3 k-mesh, 6 steps): 16 s on 4 vCPUs (AMD EPYC).", "r²SCAN single point with band energies, 2 runs (26 atoms, 3×3×3 k-mesh): 4 s (bands at 2 k-points) and 6 s (bands at 20 k-points) on 4 vCPUs (AMD EPYC).", "r²SCAN+SOC single point with band energies (26 atoms, 16 k-points, bands at 7 k-points): 32 s on 16 vCPUs (Intel Xeon).", "Together these used 13 vCPU-minutes."]}}